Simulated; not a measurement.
{"series": "Selective deposition: Hf(NEtMe)₄ [tetrakis(ethylmethylamido)hafnium] on a layer of each inhibitor on bare W(110)", "what_changes": "the inhibitor", "about": "These values are gathered from the members' own records, and the series may have further members that aren't given here. A pair of members is compared in the methods that have both. The methods disagree on it if two put it in opposite orders, each by more than any stated margin, and it's otherwise too close to tell if one is within that margin. Signs are counted likewise. A percentage is null where the mean size is within the margin. Agreement between methods doesn't show that they're right.", "quantities": [{"quantity": "the whole precursor's adsorption energy on the full layer, in eV", "methods_and_checks": ["Plane-wave PAW DFT on slabs in the DFT code. Learned potentials proposed the structures, r²SCAN+rVV10 converged them, and any other method is a single point on those. Energies have no zero-point terms. Each member has the fastest of its searched reactions, by transition-state theory at 250 °C and 10 Pa, so the sort can change along the series. A product can fall back until its by-product leaves, or until a further step uses it up, which is assumed to take a second. An H atom that splits off an arriving molecule on a metal is assumed not to return. The layer is one packing in a small periodic cell, on an ideal slab, and a missing molecule repeats in every cell. A real layer has a range of gaps, and boundaries and dirt, and can spread aside to make room. A co-reactant can also change it, as by hydrolysing a silane's remaining ligands. So these numbers don't say whether a real film grows. No barrier in a layer has been checked against a measurement. Forty cases on layers were searched again, from another seed and with twice the effort. In r²SCAN+rVV10, 76 bound states moved by 0.06 eV on average (5% of the binding), and three were lower by 0.2 to 0.9 eV. 126 reactions' tops moved by 0.15 eV (13% of their mean distance from the gas's level): 12 were lower by 0.2 to 1.3 eV, and 14 higher by 0.2 to 1.0. So the fastest rate at 250 °C moved over a hundredfold on 17 of 75 faces. Both searches share their potentials and their rules for sites, and can miss the same path. These are calculated steps on ideal slabs, and no forecast of whether or where a film grows, even where the methods agree. A rule that we built on such steps called 22 of 50 published cases of selective deposition rightly (44%), where always saying “no selectivity” gets 25."], "members": [{"member": "AcOH [acetic acid]", "r²SCAN+rVV10": -0.69, "rev-vdW-DF2": -0.57, "optB88-vdW": -0.89}, {"member": "EtOH [ethanol]", "r²SCAN+rVV10": -0.81, "rev-vdW-DF2": -0.66, "optB88-vdW": -1.0}, {"member": "Hacac [acetylacetone (enol)]", "r²SCAN+rVV10": -0.9, "rev-vdW-DF2": -0.75, "optB88-vdW": -1.09}, {"member": "Si(nPr)(OMe)₃ [trimethoxy(propyl)silane]", "r²SCAN+rVV10": -1.0, "rev-vdW-DF2": -0.86, "optB88-vdW": -1.26}, {"member": "SiMe₂(NMe₂)₂ [bis(dimethylamino)dimethylsilane]", "r²SCAN+rVV10": -0.85, "rev-vdW-DF2": -0.73, "optB88-vdW": -1.07}, {"member": "SiMe₃(NMe₂) [(dimethylamino)trimethylsilane]", "r²SCAN+rVV10": -0.78, "rev-vdW-DF2": -0.68, "optB88-vdW": -1.04}, {"member": "aniline", "r²SCAN+rVV10": -1.03, "rev-vdW-DF2": -0.88, "optB88-vdW": -1.23}, {"member": "butanal", "r²SCAN+rVV10": -0.75, "rev-vdW-DF2": -0.58, "optB88-vdW": -0.92}, {"member": "hexyne [3-hexyne]", "r²SCAN+rVV10": -0.85, "rev-vdW-DF2": -0.72, "optB88-vdW": -1.06}, {"member": "pyridine", "r²SCAN+rVV10": -0.75, "rev-vdW-DF2": -0.62, "optB88-vdW": -0.94}]}, {"quantity": "the energy of the fastest reaction's top on the full layer, from the reactants, in eV"}, {"quantity": "the whole precursor's adsorption energy on the layer with one molecule missing, in eV", "methods_and_checks": ["Plane-wave PAW DFT on slabs in the DFT code. Learned potentials proposed the structures, r²SCAN+rVV10 converged them, and any other method is a single point on those. Energies have no zero-point terms. Each member has the fastest of its searched reactions, by transition-state theory at 250 °C and 10 Pa, so the sort can change along the series. A product can fall back until its by-product leaves, or until a further step uses it up, which is assumed to take a second. An H atom that splits off an arriving molecule on a metal is assumed not to return. The layer is one packing in a small periodic cell, on an ideal slab, and a missing molecule repeats in every cell. A real layer has a range of gaps, and boundaries and dirt, and can spread aside to make room. A co-reactant can also change it, as by hydrolysing a silane's remaining ligands. So these numbers don't say whether a real film grows. No barrier in a layer has been checked against a measurement. Forty cases on layers were searched again, from another seed and with twice the effort. In r²SCAN+rVV10, 76 bound states moved by 0.06 eV on average (5% of the binding), and three were lower by 0.2 to 0.9 eV. 126 reactions' tops moved by 0.15 eV (13% of their mean distance from the gas's level): 12 were lower by 0.2 to 1.3 eV, and 14 higher by 0.2 to 1.0. So the fastest rate at 250 °C moved over a hundredfold on 17 of 75 faces. Both searches share their potentials and their rules for sites, and can miss the same path. These are calculated steps on ideal slabs, and no forecast of whether or where a film grows, even where the methods agree. A rule that we built on such steps called 22 of 50 published cases of selective deposition rightly (44%), where always saying “no selectivity” gets 25."], "members": [{"member": "AcOH [acetic acid]", "r²SCAN+rVV10": -0.6, "rev-vdW-DF2": -0.49, "optB88-vdW": -0.78}, {"member": "EtOH [ethanol]", "r²SCAN+rVV10": -0.84, "rev-vdW-DF2": -0.72, "optB88-vdW": -1.06}, {"member": "Hacac [acetylacetone (enol)]", "r²SCAN+rVV10": -1.07, "rev-vdW-DF2": -0.91, "optB88-vdW": -1.23}, {"member": "Si(nPr)(OMe)₃ [trimethoxy(propyl)silane]", "r²SCAN+rVV10": -1.3, "rev-vdW-DF2": -1.09, "optB88-vdW": -1.52}, {"member": "SiMe₂(NMe₂)₂ [bis(dimethylamino)dimethylsilane]", "r²SCAN+rVV10": -2.28, "rev-vdW-DF2": -1.73, "optB88-vdW": -1.85}, {"member": "SiMe₃(NMe₂) [(dimethylamino)trimethylsilane]", "r²SCAN+rVV10": -2.15, "rev-vdW-DF2": -1.65, "optB88-vdW": -1.88}, {"member": "aniline", "r²SCAN+rVV10": -1.23, "rev-vdW-DF2": -1.06, "optB88-vdW": -1.4}, {"member": "butanal", "r²SCAN+rVV10": -1.12, "rev-vdW-DF2": -0.92, "optB88-vdW": -1.35}, {"member": "hexyne [3-hexyne]", "r²SCAN+rVV10": -1.0, "rev-vdW-DF2": -0.85, "optB88-vdW": -1.23}, {"member": "pyridine", "r²SCAN+rVV10": -0.86, "rev-vdW-DF2": -0.7, "optB88-vdW": -1.06}]}, {"quantity": "the energy of the fastest reaction's top on the layer with one molecule missing, from the reactants, in eV"}]}